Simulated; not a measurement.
{"formula": "RaSrCaSeO6", "space_group": "F-43m", "property": "effective masses", "method": {"name": "r²SCAN without spin–orbit coupling or phonons, as the bare bands' conductivity masses, averaged over each edge's carriers at 300 K", "program": "The DFT code and BoltzTraP2 26.3.1", "known_error": "In our tests against HSE06 with spin–orbit coupling, r²SCAN's mean masses were 8% off for the electrons of 12 semiconductors and 13% off for the holes of nine, which were mostly too light."}, "notes": ["The distance to the next band is the least at one k-point, among the states within 0.1 eV of the edge.", "The remaining notes are on the crystal's structure and ground state.", "Nearly all the compounds of Ra from which the hull is built are copies of like elements' compounds, so a missing competing phase is likelier than usual.", "The gap in r²SCAN is typically 20 to 30% too narrow, by our tests."], "values": {"electron_mass_mₑ": 0.53, "electron_density_of_states_mass_mₑ": 0.51, "effective_density_of_conduction_states_at_300_K_per_cm3": 9.2e+18, "conduction_bottom_at": "Γ", "distance_to_the_next_conduction_band_eV": 2.73, "hole_mass_mₑ": 2.7, "hole_density_of_states_mass_mₑ": 8.6, "effective_density_of_valence_states_at_300_K_per_cm3": 6.3e+20, "valence_top_at": "Γ", "distance_to_the_next_valence_band_eV": 0.0}, "structure": {"cell": {"a": 8.181}, "sites": [["Ra", "4a", 0, 0, 0], ["Sr", "4b", 0.5, 0.5, 0.5], ["Ca", "4c", 0.25, 0.25, 0.25], ["Se", "4d", 0.75, 0.75, 0.75], ["O", "24g", 0.5282, 0.25, 0.25]], "relaxed_in": "r²SCAN", "starting_structure": "a guess, made by putting other elements into another crystal's structure, with its cell estimated from like compounds, by learned potentials and a fit to DFT's volumes"}, "ground_state": {"method": "r²SCAN", "program": "dft", "energy_above_hull_meV_per_atom": 35, "magnetic_order": "none"}, "notes_on_the_results": {"notes": ["Three bands meet at the valence top, to within 5 meV."]}, "run_times": {"this_property": ["r²SCAN single point with band energies, 4 runs (10 atoms, 4×4×4 k-mesh): from 10 s (bands at 2 k-points) to 49 s (bands at 108 k-points) on 4 vCPUs (Intel Xeon), summing to 98 s.", "r²SCAN single point with band energies, 2 runs (10 atoms, 4×4×4 k-mesh, bands at 320 k-points): 10 to 26 s each on 16 vCPUs.", "BoltzTraP2, band interpolation and Boltzmann transport (10 atoms, 4 bands, 184 irreducible k-points): 9 s on 4 vCPUs (AMD EPYC).", "Together these used 17 vCPU-minutes."]}}